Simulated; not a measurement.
{"series": "P adsorbed at steps", "what_changes": "the surface and its step", "about": "These values are gathered from the members' own records, and the series may have further members that aren't given here. A pair of members is compared in the methods that have both. The methods disagree on it if two put it in opposite orders, each by more than any stated margin, and it's otherwise too close to tell if one is within that margin. Signs are counted likewise. A percentage is null where the mean size is within the margin. Agreement between methods doesn't show that they're right.", "quantities": [{"quantity": "the binding to the step, in eV", "methods_and_checks": [{"for": ["the A step (close-packed, with a square microfacet) on Cu(111)", "the A step (close-packed, with a square microfacet) on Ru(0001)", "the B step (close-packed, with a triangular microfacet) on Cu(111)", "the B step (close-packed, with a triangular microfacet) on Ru(0001)", "the step along [1-11] on Mo(110)"], "about": "Single points in VASP on PBEsol's structures, each stretched to the method's own bulk lattice, at 0 K and with no reconstruction. The method missed our check of whether guests gather at steps: r²SCAN+rVV10 matched 27 of 29 observations on our usual k-mesh, but so does always guessing steps. The cell's size is the largest numerical error that we found. In PBEsol tests of guests on Cu, Mo and Ru, terraces about 1.5 times as wide moved the binding by 0.01 to 0.12 eV, which is 5 to 40% of those over 0.1 eV."}, {"for": ["the step along [011] on Cu(100)"], "about": "Single points in VASP on PBEsol's structures, each stretched to the method's own bulk lattice, at 0 K and with no reconstruction. The k-mesh is about 1.4 times as dense each way as our usual one. The method missed our check of whether guests gather at steps: r²SCAN+rVV10 matched 27 of 29 observations on our usual k-mesh, but so does always guessing steps. The cell's size is the largest numerical error that we found. In PBEsol tests of guests on Cu, Mo and Ru, terraces about 1.5 times as wide moved the binding by 0.01 to 0.12 eV, which is 5 to 40% of those over 0.1 eV."}], "members": [{"member": "the A step (close-packed, with a square microfacet) on Cu(111)", "r²SCAN+rVV10": 0.95, "PBEsol": 0.96, "RPBE": 0.78}, {"member": "the A step (close-packed, with a square microfacet) on Ru(0001)", "r²SCAN+rVV10": 0.77, "PBEsol": 0.85, "RPBE": 0.66}, {"member": "the B step (close-packed, with a triangular microfacet) on Cu(111)", "r²SCAN+rVV10": 0.77, "PBEsol": 0.79, "RPBE": 0.61}, {"member": "the B step (close-packed, with a triangular microfacet) on Ru(0001)", "r²SCAN+rVV10": 0.37, "PBEsol": 0.48, "RPBE": 0.3}, {"member": "the step along [011] on Cu(100)", "r²SCAN+rVV10": 0.11, "PBEsol": 0.13, "RPBE": 0.04}, {"member": "the step along [1-11] on Mo(110)", "r²SCAN+rVV10": 0.32, "PBEsol": 0.38, "RPBE": 0.25}], "agreement": {"margin": 0.05, "all methods": {"on_each_member's_sign": {"agree": 5, "disagree": 0, "too_close_to_tell": 1}, "on_each_pair's_order": {"agree": 13, "disagree": 0, "too_close_to_tell": 2}}, "PBEsol against r²SCAN+rVV10": {"on_each_member's_sign": {"agree": 6, "disagree": 0}, "on_each_pair's_order": {"agree": 13, "disagree": 0, "too_close_to_tell": 2}, "mean_difference": 0.05, "mean_absolute_difference_as_percent_of_the_mean_size": 9.1, "mean_absolute_difference_in_changes_between_members_as_percent_of_their_mean_size": 12.1}, "RPBE against r²SCAN+rVV10": {"on_each_member's_sign": {"agree": 5, "disagree": 0, "too_close_to_tell": 1}, "on_each_pair's_order": {"agree": 13, "disagree": 0, "too_close_to_tell": 2}, "mean_difference": -0.108, "mean_absolute_difference_as_percent_of_the_mean_size": 19.8, "mean_absolute_difference_in_changes_between_members_as_percent_of_their_mean_size": 13.6}}}]}